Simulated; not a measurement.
{"formula": "K4SrP2S8", "space_group": "Ibam", "property": "effective masses", "method": {"name": "r²SCAN+rVV10 without spin–orbit coupling or phonons, as the bare bands' conductivity masses, averaged over each edge's carriers at 300 K", "program": "The DFT code and BoltzTraP2 26.3.1", "known_error": "We have no test on bands as narrow as its holes', whose masses depend strongly on the functional, and whose real carriers often hop as small polarons, while in our tests the electrons' masses of 12 semiconductors were 8% off HSE06's."}, "notes": ["A carrier's mass is the harmonic mean over directions.", "The distance to the next band is the least at one k-point, among the states within 0.1 eV of the edge.", "Coordinates of k are in the reciprocal axes of the conventional cell.", "The remaining notes are on the crystal's structure and ground state.", "The gap in r²SCAN+rVV10 is typically 20 to 30% too narrow, by our tests."], "structure": {"cell": {"a": 8.764, "b": 18.059, "c": 9.697}, "sites": [["K", "8g", 0, 0.244, 0.25], ["K", "8j", 0.1246, 0.4179, 0], ["Sr", "4a", 0, 0, 0.25], ["P", "8j", 0.207, 0.1298, 0], ["S", "8j", 0.0233, 0.8932, 0], ["S", "8j", 0.2468, 0.2405, 0], ["S", "16k", 0.1987, 0.4185, 0.3299]], "relaxed_in": "r²SCAN+rVV10", "starting_structure": "a guess, made by putting other elements into another crystal's structure, and relaxing or resizing it with learned potentials"}, "values": {"electron_mass_mₑ": 2.7, "electron_masses_by_direction_mₑ": {"along c": 1.8, "along b": 3.0, "along a": 5.1}, "electron_density_of_states_mass_mₑ": 3.4, "effective_density_of_conduction_states_at_300_K_per_cm3": 1.5e+20, "conduction_bottom_at": "Γ", "distance_to_the_next_conduction_band_eV": 0.0, "hole_mass_mₑ": 3.2, "hole_masses_by_direction_mₑ": {"along c": 2.0, "along b": 3.7, "along a": 5.4}, "hole_density_of_states_mass_mₑ": 5.5, "effective_density_of_valence_states_at_300_K_per_cm3": 3.3e+20, "valence_top_at": "near k = (0, 0.67, 0)", "distance_to_the_next_valence_band_eV": 0.0}, "ground_state": {"method": "r²SCAN+rVV10", "program": "dft", "energy_above_hull_meV_per_atom": 0, "magnetic_order": "none"}, "run_times": {"this_property": ["r²SCAN+rVV10 single point with band energies, 6 runs (30 atoms, 16 k-points): from 15 s (bands at 18 k-points) to 94 s (bands at 320 k-points) on 16 vCPUs (Intel Xeon), summing to 6.1 min.", "r²SCAN+rVV10 single point with band energies (30 atoms, 16 k-points, bands at 1 k-point): 22 s on 4 vCPUs (Intel Xeon).", "BoltzTraP2, band interpolation and Boltzmann transport (30 atoms, 12 bands, 412 irreducible k-points): 8 s on 4 vCPUs (Intel Xeon).", "Together these used 1.7 vCPU-hours."]}}